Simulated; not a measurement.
{"series": "Adsorption of compounds of W on bare wurtzite ZnO(10-10)", "what_changes": "the ligands", "about": "These values are gathered from the members' own records, and the series may have further members that aren't given here. A pair of members is compared in the methods that have both. The methods disagree on it if two put it in opposite orders, each by more than any stated margin, and it's otherwise too close to tell if one is within that margin. Signs are counted likewise. A percentage is null where the mean size is within the margin. Agreement between methods doesn't show that they're right.", "quantities": [{"quantity": "adsorption energy, in eV", "methods_and_checks": ["Plane-wave PAW DFT, with one adsorbate in a periodic slab's cell. A learned potential proposed the poses, r²SCAN+rVV10 relaxed the best, and the other functionals took its lowest structure, which they relaxed again on metals and left as it was elsewhere, so another form may be lower in them. Each value is for the lowest structure found in which the adsorbate stays whole, counted from the clean slab and the free adsorbate, and is negative for binding. A member that reacted in every start, or in effect in its lowest structure, is missing. Reactions weren't searched for and no barrier was calculated, so a member with no remark on a lower product may be only metastable too. Members can also differ in their cell, as each one's coverage shows, and unlike surfaces in their slab's thickness and in how fully they're ended."], "members": [{"member": "WCl5", "note": "0.7 per nm²; W bonded to the surface's O at 1.88 Å, with 1 Zn–O bond of the slab opened; its class is unchecked against measurements", "r²SCAN+rVV10": -3.77, "rev-vdW-DF2": -3.24, "RPBE-D3": -3.16, "HSE06-D3": -3.93, "ωB97M-V": -4.0}, {"member": "WF6", "note": "0.7 per nm²; W bonded to the surface's O at 1.83 Å, with 1 Zn–O bond of the slab opened; its class is unchecked against measurements", "r²SCAN+rVV10": -2.15, "rev-vdW-DF2": -1.55, "RPBE-D3": -1.39, "HSE06-D3": -2.07, "ωB97M-V": -2.26}, {"member": "W(CO)6", "note": "0.7 per nm²; C bonded to the surface's O at 1.37 Å; its class is unchecked against measurements", "r²SCAN+rVV10": -1.55, "rev-vdW-DF2": -1.1, "RPBE-D3": -0.92, "HSE06-D3": -1.56, "ωB97M-V": -1.52}, {"member": "W(NtBu)2(NMe2)2", "note": "0.5 per nm²; W bonded to the surface's O at 2.11 Å; its class is unchecked against measurements", "r²SCAN+rVV10": -3.42, "rev-vdW-DF2": -2.79, "RPBE-D3": -3.33, "HSE06-D3": -3.48, "ωB97M-V": -3.56}], "agreement": {"margin": 0.05, "all methods": {"on_each_member's_sign": {"agree": 4, "disagree": 0}, "on_each_pair's_order": {"agree": 5, "disagree": 1}}, "rev-vdW-DF2 against r²SCAN+rVV10": {"on_each_member's_sign": {"agree": 4, "disagree": 0}, "on_each_pair's_order": {"agree": 6, "disagree": 0}, "mean_difference": 0.552, "mean_absolute_difference_as_percent_of_the_mean_size": 20.3, "mean_absolute_difference_in_changes_between_members_as_percent_of_their_mean_size": 7.7}, "RPBE-D3 against r²SCAN+rVV10": {"on_each_member's_sign": {"agree": 4, "disagree": 0}, "on_each_pair's_order": {"agree": 5, "disagree": 1}, "mean_difference": 0.522, "mean_absolute_difference_as_percent_of_the_mean_size": 19.2, "mean_absolute_difference_in_changes_between_members_as_percent_of_their_mean_size": 25.6}, "HSE06-D3 against r²SCAN+rVV10": {"on_each_member's_sign": {"agree": 4, "disagree": 0}, "on_each_pair's_order": {"agree": 6, "disagree": 0}, "mean_difference": -0.0375, "mean_absolute_difference_as_percent_of_the_mean_size": 2.8, "mean_absolute_difference_in_changes_between_members_as_percent_of_their_mean_size": 9.7}, "ωB97M-V against r²SCAN+rVV10": {"on_each_member's_sign": {"agree": 4, "disagree": 0}, "on_each_pair's_order": {"agree": 6, "disagree": 0}, "mean_difference": -0.112, "mean_absolute_difference_as_percent_of_the_mean_size": 4.7, "mean_absolute_difference_in_changes_between_members_as_percent_of_their_mean_size": 10.2}}}]}